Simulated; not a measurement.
{"material": "P6/mmm HfB₂(0001) on P-3m1 Pr₂O₂Se(0001)", "family": "metals on semiconductors and insulators", "design": {"substrate": "Pr2O2Se", "film": "HfB2", "fit": 1}, "method": "One abrupt interface between two stoichiometric slabs in vacuum, at 0 K, with the film strained to the substrate. Indices are on the axes of each space group's standard setting. Each crystal was relaxed beforehand in r²SCAN+rVV10 in VASP. The learned potential PET-MAD ranked its faces and endings, and with D3 chose the arrangement, and but for magnetic metals and some other magnets set the film's thinning and inner displacements and each slab's far face, which DFT holds as they are. r²SCAN+rVV10 in our DFT code (PAW, 480 eV, dipole correction) relaxed up to 6 Å on each side of the interface, and the same atoms of each slab alone, for up to three pairs of endings. The values are those of the pair with the highest work of separation less the cost of its two cuts, which is the potential's less what the bare slabs gain in DFT. Band edges are those of the unstrained bulk crystals in HSE06, plus any spin–orbit shift from r²SCAN in VASP, lined up by the atoms' potentials in each slab's middle, and followed to the interface along any field there.", "check_against_measurements": {"summary": "The barriers were compared with published measurements on 249 pairs, whatever face was measured and with a pair's two barriers related by its measured gap, and were 0.45 eV off for electrons and 0.53 for holes (root mean square), with the largest misses on wide gaps. Their differences between two substrates under one metal beat predicting none, though for electrons only narrowly without the gaps of over 5 eV, but those between two metals on one substrate didn't: they were 0.44 eV off against 0.38, though 70% of those measured at 0.2 eV or more had the right sign. The works were compared with those of 62 pairs, mostly from liquid drops on ceramics or glass and then raised by 28% (the median by which the solid metals' calculated surface energies exceed their liquids' measured surface tensions), and were 0.76 J/m² too high on average, most of all on nitrides, SiC and diamond, and their differences were worse than predicting none (1.04 against 0.54 J/m²). The dipole is unchecked. Where two metals' barriers were calculated to differ by 0.65 eV or more, the measured difference was typically a third of that, so a ranking of metals is the calculation's, and may not hold in real contacts. The 25 electron barriers that were calculated at 0.6 eV or less, with 1.5 eV or more for holes, were 0.5 eV too low on average. About a fifth of the library was added after this comparison: most of its magnets, ordered alloys and semimetals, every crystal of over 24 atoms, and those with Pr, Nd or a noble gas. Eleven electron barriers with those metals, seven of them Cr's, were then 0.77 eV off, or 0.43 without Cr on BN, which was 2.2 eV too low. Three more were stopped unfinished.", "properties": {"electron barrier": {"bar": "missed, with an error in a change of substrate of 0.63 eV, against a bar of 0.40 and 1.31 for predicting no change", "least_change_taken_as_resolved": "0.65 eV"}, "hole barrier": {"bar": "missed, with an error in a change of substrate of 0.80 eV, against a bar of 0.40 and 1.71 for predicting no change", "least_change_taken_as_resolved": "0.8 eV"}}, "failed": {"a barrier's change between two metals on one substrate": "an error of 0.44 eV, against a bar of 0.40 and 0.38 for predicting no change", "work of separation": "an error in a change of 1.04 J/m², against a bar of 0.45 and 0.54 for predicting no change"}}, "known_limit": "Against measurements of liquid metals on crystals with a gap, this method's works of separation did worse than predicting no change. They are those of ideal, clean faces, and can be many times the measured ones, above all on diamond, SiC and nitrides.", "warnings": ["The 4f electrons of Pr are held in the core, as for a trivalent atom, by pslibrary's PAW files with an added f projector that was set by agreement with VASP.", "In real Pr₂O₂Se, 4f levels can lie inside this gap, which may then be narrower, and neither code has them.", "Nothing tests how far the two crystals would react in time, or whether this interface could be grown. Other faces, endings or oxygen contents can give very different values."], "caution": "Some of these results are doubtful; see the notes after them.", "substrate": {"formula": "Pr2O2Se", "space_group": "P-3m1", "lattice_lengths_A": [4.028, 4.028, 7.082], "face": "(0001)", "cells_in_the_ending": 1, "outer_planes_before_relaxing": "O, Pr at 0.6 Å, Se at 2.7 Å", "on_the_relaxed_bare_face": "each element's outermost atom lies at a depth of 0.0 Å for O, 0.6 Å for Pr and 2.6 Å for Se", "hse06_gap_eV": 3.0, "r2scan_rvv10_gap_without_spin_orbit_coupling_eV": 2.47, "spin_orbit_coupling_included": true, "bare_ionisation_energy_eV": 4.86, "bare_electron_affinity_eV": 1.86}, "film": {"formula": "HfB2", "space_group": "P6/mmm", "lattice_lengths_A": [3.133, 3.133, 3.475], "face": "(0001)", "cells_in_the_ending": 1, "outer_planes_before_relaxing": "Hf, B₂ at 1.7 Å", "on_the_relaxed_bare_face": "each element's outermost atom lies at a depth of 0.0 Å for Hf and 1.7 Å for B", "note": "The lattice lengths are the unstrained crystal's, and the bare levels the strained film's.", "bare_work_function_eV": 4.9}, "fit": "7 cells of HfB₂(0001) on 4 of Pr₂O₂Se(0001), with [1-540] along [11-20], in 56.2 Å² and 144 atoms; the film is strained by −2.8% and −2.8% in the plane and +1.6% along its normal", "values": {"electron_barrier_eV": 0.47, "hole_barrier_eV": 2.53, "work_of_separation_J_per_m2": 2.3, "shortest_distance_across_A": 2.13, "interface_dipole_eV": 2.57}, "standard_errors": {}, "definitions": {"electron_barrier_eV": "The substrate's conduction edge less the Fermi level.", "hole_barrier_eV": "The Fermi level less the substrate's valence edge.", "work_of_separation_J_per_m2": "The energy to part the interface into two relaxed slabs, with the film still strained.", "shortest_distance_across_A": "The shortest distance between an atom of the substrate and one of the film.", "interface_dipole_eV": "How far joining raises the film's levels against the substrate's, from where a common vacuum level puts them."}, "search": ["the learned potential PET-MAD, with D3's dispersion, relaxed 32 placings of 2 pairs of endings, and has a work of separation of 2.58 J/m² for this one", "Pr₂O₂Se ends, before relaxing and in one cell of its face, in O, Pr at 0.6 Å, Se at 2.7 Å", "HfB₂ ends, before relaxing and in one cell of its face, in Hf, B₂ at 1.7 Å", "the potential has no spin, and was given La in place of Pr"], "other_endings": ["in the same DFT with HfB₂ ending in B₂, Hf at 1.7 Å, which ranks 0.50 J/m² behind: electron barrier 1.22 eV, hole barrier 1.79 eV, dipole +3.21 eV and work of separation 1.89 J/m², with a bare work function of 6.28 eV for HfB₂ and B–O nearest across (its joined cell's furthest atom, of O, moved 0.67 Å)"], "bonding": "shortest distance across 2.13 Å (Hf–O, the film's atom first); contacts within 1.17 times their covalent radii and 0.7 Å of both atoms' shortest: Hf–O 17.8 per nm² at 2.13–2.42 Å", "structure": {"cell_A": [[8.057, 0.0, 0.0], [-4.028, 6.977, 0.0], [0.0, 0.0, 48.0]], "symbols": "O Pr Se Pr O O Pr Se Pr O O Pr Se Pr O O Pr Se Pr O O Pr Se Pr O O Pr Se Pr O O Pr Se Pr O O Pr Se Pr O O Pr Se Pr O O Pr Se Pr O O Pr Se Pr O O Pr Se Pr O B B Hf B B Hf B B Hf B B Hf B B Hf B B Hf B B Hf B B Hf B B Hf B B Hf B B Hf B B Hf B B Hf B B Hf B B Hf B B Hf B B Hf B B Hf B B Hf B B Hf B B Hf B B Hf B B Hf B B Hf B B Hf B B Hf B B Hf B B Hf", "substrate_atoms": 60, "positions_from_the_learned_potential_A": [[-0.0, 2.32, 7.01], [2.01, 1.16, 7.57], [-0.0, 0.0, 9.66], [-0.0, 2.33, 11.75], [2.01, 1.16, 12.37], [-0.0, 2.33, 14.14], [2.01, 1.16, 14.76], [0.0, 0.0, 16.8], [-0.0, 2.33, 18.84], [2.01, 1.16, 19.45], [-0.0, 2.33, 21.23], [2.01, 1.16, 21.82], [3.97, 6.92, 24.0], [-0.02, 2.35, 25.83], [1.74, 1.21, 26.77], [-2.02, 5.81, 7.01], [-0.0, 4.65, 7.57], [-2.02, 3.49, 9.66], [-2.01, 5.81, 11.75], [-0.0, 4.65, 12.37], [-2.01, 5.81, 14.14], [-0.0, 4.65, 14.76], [-2.01, 3.49, 16.8], [-2.01, 5.81, 18.84], [-0.0, 4.65, 19.45], [-2.01, 5.81, 21.23], [0.0, 4.65, 21.82], [-2.05, 3.55, 23.95], [-1.95, 5.95, 25.92], [-0.06, 4.44, 27.33], [4.03, 2.32, 7.01], [6.04, 1.16, 7.57], [4.03, 0.0, 9.66], [4.03, 2.33, 11.75], [6.04, 1.16, 12.37], [4.03, 2.33, 14.14], [6.04, 1.16, 14.76], [4.03, 0.0, 16.8], [4.03, 2.33, 18.84], [6.04, 1.16, 19.45], [4.03, 2.33, 21.23], [6.04, 1.17, 21.82], [0.05, 6.96, 23.93], [4.06, 2.28, 25.86], [4.33, 0.37, 27.46], [2.01, 5.81, 7.01], [4.03, 4.65, 7.57], [2.01, 3.49, 9.66], [2.01, 5.81, 11.75], [4.03, 4.65, 12.37], [2.01, 5.81, 14.14], [4.03, 4.65, 14.76], [2.01, 3.49, 16.8], [2.01, 5.81, 18.84], [4.03, 4.65, 19.45], [2.01, 5.81, 21.23], [4.02, 4.66, 21.82], [2.05, 3.49, 23.94], [1.91, 5.67, 25.99], [3.07, 3.68, 27.51], [3.84, 6.73, 40.99], [-0.76, 1.41, 40.99], [0.96, 1.08, 39.34], [3.84, 6.73, 37.57], [-0.76, 1.41, 37.57], [0.96, 1.08, 35.83], [3.84, 6.73, 34.06], [-0.76, 1.41, 34.06], [0.96, 1.08, 32.31], [3.84, 6.73, 30.55], [-0.76, 1.42, 30.56], [0.97, 1.0, 28.75], [5.57, 1.74, 40.99], [4.99, 3.4, 40.99], [-1.34, 3.07, 39.34], [5.57, 1.74, 37.57], [4.99, 3.41, 37.57], [-1.34, 3.08, 35.83], [5.57, 1.75, 34.06], [4.99, 3.41, 34.06], [-1.34, 3.08, 32.31], [5.57, 1.75, 30.58], [4.99, 3.41, 30.58], [-1.34, 3.13, 28.82], [0.96, 5.73, 40.99], [4.42, 0.41, 40.99], [6.14, 0.08, 39.34], [0.96, 5.73, 37.57], [4.42, 0.42, 37.57], [6.14, 0.09, 35.83], [0.96, 5.73, 34.06], [4.41, 0.42, 34.06], [6.15, 0.09, 32.31], [0.97, 5.74, 30.58], [4.42, 0.41, 30.61], [6.15, 0.19, 28.84], [3.27, 3.74, 40.99], [2.69, 5.4, 40.99], [4.41, 5.07, 39.34], [3.26, 3.74, 37.57], [2.69, 5.4, 37.57], [4.41, 5.07, 35.83], [3.26, 3.74, 34.06], [2.69, 5.4, 34.06], [4.41, 5.07, 32.31], [3.26, 3.75, 30.6], [2.69, 5.41, 30.57], [4.36, 5.04, 28.8], [2.69, 0.75, 40.99], [2.11, 2.41, 40.99], [3.84, 2.08, 39.34], [2.69, 0.75, 37.57], [2.11, 2.41, 37.57], [3.84, 2.08, 35.83], [2.69, 0.75, 34.06], [2.11, 2.41, 34.06], [3.84, 2.08, 32.31], [2.68, 0.74, 30.57], [2.11, 2.4, 30.57], [3.85, 2.08, 28.93], [-1.91, 4.73, 40.99], [-2.49, 6.39, 40.99], [-0.77, 6.06, 39.34], [-1.92, 4.73, 37.57], [-2.49, 6.4, 37.57], [-0.76, 6.07, 35.83], [-1.92, 4.74, 34.06], [-2.49, 6.4, 34.06], [-0.77, 6.07, 32.31], [-1.93, 4.73, 30.58], [-2.49, 6.39, 30.57], [-0.7, 6.04, 28.89], [0.39, 2.74, 40.99], [-0.19, 4.4, 40.99], [1.54, 4.07, 39.34], [0.39, 2.74, 37.57], [-0.19, 4.4, 37.57], [1.54, 4.07, 35.83], [0.39, 2.74, 34.06], [-0.19, 4.4, 34.06], [1.54, 4.07, 32.31], [0.38, 2.74, 30.57], [-0.2, 4.4, 30.6], [1.52, 4.06, 28.9]], "relaxed_positions_A": [[-0.0, 2.32, 7.01], [2.01, 1.16, 7.57], [-0.0, 0.0, 9.66], [0.0, 2.33, 11.75], [2.01, 1.16, 12.37], [0.0, 2.33, 14.14], [2.01, 1.16, 14.76], [0.0, 0.0, 16.8], [0.0, 2.33, 18.84], [2.01, 1.16, 19.45], [0.0, 2.33, 21.23], [2.0, 1.15, 21.85], [3.97, 6.93, 23.94], [-0.0, 2.34, 25.81], [1.87, 1.27, 26.74], [-2.02, 5.81, 7.01], [-0.0, 4.65, 7.57], [-2.02, 3.49, 9.66], [-2.01, 5.81, 11.75], [0.0, 4.65, 12.37], [-2.01, 5.81, 14.14], [0.0, 4.65, 14.76], [-2.01, 3.49, 16.8], [-2.01, 5.81, 18.84], [0.0, 4.65, 19.45], [-2.01, 5.81, 21.23], [-0.01, 4.65, 21.84], [-2.03, 3.53, 23.89], [-1.98, 5.95, 25.88], [-0.04, 4.5, 27.2], [4.03, 2.32, 7.01], [6.04, 1.16, 7.57], [4.03, 0.0, 9.66], [4.03, 2.33, 11.75], [6.04, 1.16, 12.37], [4.03, 2.33, 14.14], [6.04, 1.16, 14.76], [4.03, 0.0, 16.8], [4.03, 2.33, 18.84], [6.04, 1.16, 19.45], [4.03, 2.33, 21.23], [6.04, 1.16, 21.85], [0.03, 6.94, 23.86], [4.03, 2.25, 25.78], [4.37, 0.38, 27.39], [2.01, 5.81, 7.01], [4.03, 4.65, 7.57], [2.01, 3.49, 9.66], [2.01, 5.81, 11.75], [4.03, 4.65, 12.37], [2.01, 5.81, 14.14], [4.03, 4.65, 14.76], [2.01, 3.49, 16.8], [2.01, 5.81, 18.84], [4.03, 4.65, 19.45], [2.01, 5.81, 21.23], [4.02, 4.65, 21.84], [2.03, 3.5, 23.88], [1.92, 5.69, 25.95], [3.07, 3.72, 27.41], [3.83, 6.73, 40.95], [-0.78, 1.41, 40.95], [0.95, 1.08, 39.3], [3.82, 6.73, 37.53], [-0.78, 1.42, 37.53], [0.95, 1.09, 35.78], [3.82, 6.73, 34.02], [-0.78, 1.42, 34.02], [0.95, 1.08, 32.26], [3.83, 6.73, 30.47], [-0.77, 1.43, 30.48], [0.96, 1.01, 28.68], [5.55, 1.75, 40.95], [4.98, 3.41, 40.95], [-1.36, 3.08, 39.3], [5.55, 1.75, 37.53], [4.98, 3.41, 37.53], [-1.36, 3.08, 35.78], [5.55, 1.75, 34.02], [4.98, 3.41, 34.02], [-1.36, 3.08, 32.26], [5.55, 1.76, 30.49], [4.97, 3.42, 30.49], [-1.32, 3.14, 28.74], [0.95, 5.74, 40.95], [4.4, 0.42, 40.95], [6.13, 0.09, 39.3], [0.95, 5.74, 37.53], [4.4, 0.42, 37.53], [6.13, 0.09, 35.78], [0.95, 5.74, 34.02], [4.4, 0.42, 34.02], [6.13, 0.09, 32.26], [0.95, 5.74, 30.51], [4.41, 0.42, 30.53], [6.13, 0.18, 28.78], [3.25, 3.74, 40.95], [2.67, 5.4, 40.95], [4.4, 5.07, 39.3], [3.25, 3.74, 37.53], [2.67, 5.4, 37.53], [4.4, 5.07, 35.78], [3.25, 3.74, 34.02], [2.67, 5.41, 34.02], [4.4, 5.07, 32.26], [3.25, 3.75, 30.52], [2.68, 5.41, 30.49], [4.34, 5.04, 28.7], [2.68, 0.75, 40.95], [2.1, 2.41, 40.95], [3.82, 2.08, 39.3], [2.67, 0.75, 37.53], [2.1, 2.41, 37.53], [3.82, 2.08, 35.78], [2.67, 0.75, 34.02], [2.1, 2.42, 34.02], [3.82, 2.08, 32.26], [2.67, 0.75, 30.48], [2.1, 2.42, 30.49], [3.8, 2.07, 28.82], [-1.93, 4.74, 40.95], [-2.51, 6.4, 40.95], [-0.78, 6.07, 39.3], [-1.93, 4.74, 37.53], [-2.51, 6.4, 37.53], [-0.78, 6.07, 35.78], [-1.93, 4.74, 34.02], [-2.51, 6.4, 34.02], [-0.78, 6.07, 32.26], [-1.94, 4.74, 30.48], [-2.5, 6.4, 30.49], [-0.7, 6.05, 28.81], [0.37, 2.75, 40.95], [-0.2, 4.4, 40.95], [1.52, 4.08, 39.3], [0.37, 2.75, 37.53], [-0.2, 4.41, 37.53], [1.52, 4.08, 35.78], [0.37, 2.75, 34.02], [-0.2, 4.41, 34.02], [1.52, 4.07, 32.26], [0.37, 2.74, 30.49], [-0.21, 4.4, 30.52], [1.51, 4.07, 28.81]], "largest_force_eV_per_A": 0.034}, "notes_on_the_results": {"warnings": ["The joined cell has rearranged, moving an atom of O in Pr₂O₂Se by 2.0 Å, and another search could end elsewhere."]}, "run_times": ["structure search with the learned potential PET-MAD and D3 (144 atoms): 204 s on 16 vCPUs (AMD EPYC).", "r²SCAN+rVV10 potentials and edges of a bulk crystal in our DFT code (5 atoms): 7 s on 16 vCPUs (AMD EPYC).", "HSE06 band edges of a bulk crystal in our DFT code (5 atoms): 22 s on 16 vCPUs (AMD EPYC).", "r²SCAN+rVV10 relaxation of a slab in our DFT code, 5 runs (60 to 144 atoms): 63 to 399 s each on 16 vCPUs (AMD EPYC, Intel Xeon).", "r²SCAN+rVV10 single point of a slab in our DFT code, 2 runs (144 atoms): 273 to 362 s each on 60 vCPUs (Intel Xeon).", "r²SCAN+rVV10 single point of a slab in our DFT code, 3 runs (60 to 84 atoms): 64 to 150 s each on 16 vCPUs (AMD EPYC)."]}